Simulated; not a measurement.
{"formula": "Ca2Ti7O16", "space_group": "R-3", "property": "Raman spectrum", "method": {"name": "harmonic modes at Γ, from force constants, Born charges and Raman tensors by perturbation theory in r²SCAN, with Placzek's formula for a powder's areas at 532 nm and 300 K, off resonance", "program": "The DFT code, with our own scripts for the modes, their symmetries and their areas", "known_error": "In our tests on 40 insulators, half of 110 measured Raman lines were met within 1.4%, and nine in ten within 7%; the line of largest area was the one that is measured strongest in 8 of 10 crystals (whose spectra we took from memory), and no efficiency was set against a measured one."}, "notes": ["Strongest means of largest area. Widths aren't calculated, and a narrow line may stand taller.", "Only a few kinds of bond are examined in naming a mode's motion, so it may also stretch others.", "The remaining notes are on the crystal's structure and ground state.", "The gap in r²SCAN is typically 20 to 30% too narrow, by our tests."], "structure": {"cell": {"a": 6.033, "c": 24.752}, "sites": [["Ca", "6c", 0, 0, 0.3327], ["Ti", "3a", 0, 0, 0], ["Ti", "18f", 0.0006, 0.3767, 0.1157], ["O", "6c", 0, 0, 0.2341], ["O", "6c", 0, 0, 0.428], ["O", "18f", 0.0087, 0.7285, 0.9573], ["O", "18f", 0.0186, 0.7327, 0.1367]], "relaxed_in": "r²SCAN", "starting_structure": "a guess, made by putting other elements into another crystal's structure, and relaxing or resizing it with learned potentials"}, "values": {"lines_allowed_by_symmetry": 24, "strongest_line_cm-1": 262, "strongest_line_percent_of_area": 17, "strongest_line_efficiency_1e-9_per_cm_per_sr": 370, "total_efficiency_1e-9_per_cm_per_sr": 2200, "lines": [{"frequency_cm-1": 167, "symmetry": "Ag", "area_percent_of_strongest": 34, "kinetic_energy_and_motion": "O 44%, Ca 37%, Ti 19%"}, {"frequency_cm-1": 168, "symmetry": "Eg", "area_percent_of_strongest": 6, "kinetic_energy_and_motion": "Ti 76%, O 24%"}, {"frequency_cm-1": 200, "symmetry": "Eg", "area_percent_of_strongest": 20, "kinetic_energy_and_motion": "Ti 48%, Ca 31%, O 21%"}, {"frequency_cm-1": 219, "symmetry": "Eg", "area_percent_of_strongest": 46, "kinetic_energy_and_motion": "O 47%, Ca 29%, Ti 24%"}, {"frequency_cm-1": 233, "symmetry": "Ag", "area_percent_of_strongest": 9, "kinetic_energy_and_motion": "Ca 51%, O 36%"}, {"frequency_cm-1": 242, "symmetry": "Ag", "area_percent_of_strongest": 37, "kinetic_energy_and_motion": "Ti 54%, O 46%"}, {"frequency_cm-1": 262, "symmetry": "Eg", "area_percent_of_strongest": 100, "kinetic_energy_and_motion": "O 41%, Ti 33%, Ca 25%"}, {"frequency_cm-1": 287, "symmetry": "Ag", "area_percent_of_strongest": 12, "kinetic_energy_and_motion": "Ti 55%, O 41%"}, {"frequency_cm-1": 317, "symmetry": "Eg", "area_percent_of_strongest": 31, "kinetic_energy_and_motion": "O 59%, Ti 30%"}, {"frequency_cm-1": 341, "symmetry": "Ag", "area_percent_of_strongest": 4, "kinetic_energy_and_motion": "O 70%, Ti 25%"}, {"frequency_cm-1": 355, "symmetry": "Eg", "area_percent_of_strongest": 15, "kinetic_energy_and_motion": "O 71%, Ti 26%"}, {"frequency_cm-1": 365, "symmetry": "Ag", "area_percent_of_strongest": 21, "kinetic_energy_and_motion": "O 69%, Ti 29%"}, {"frequency_cm-1": 393, "symmetry": "Ag", "area_percent_of_strongest": 33, "kinetic_energy_and_motion": "O 95%"}, {"frequency_cm-1": 401, "symmetry": "Eg", "area_percent_of_strongest": 36, "kinetic_energy_and_motion": "O 96%"}, {"frequency_cm-1": 444, "symmetry": "Eg", "area_percent_of_strongest": 24, "kinetic_energy_and_motion": "O 54%, Ti 45%; stretches Ti–O"}, {"frequency_cm-1": 483, "symmetry": "Eg", "area_percent_of_strongest": 23, "kinetic_energy_and_motion": "O 91%; stretches Ti–O"}, {"frequency_cm-1": 491, "symmetry": "Ag", "area_percent_of_strongest": 6, "kinetic_energy_and_motion": "O 59%, Ti 41%"}, {"frequency_cm-1": 518, "symmetry": "Ag", "area_percent_of_strongest": 20, "kinetic_energy_and_motion": "O 87%"}, {"frequency_cm-1": 546, "symmetry": "Eg", "area_percent_of_strongest": 6, "kinetic_energy_and_motion": "O 98%; stretches Ti–O"}, {"frequency_cm-1": 560, "symmetry": "Ag", "area_percent_of_strongest": 42, "kinetic_energy_and_motion": "O 67%, Ti 33%"}, {"frequency_cm-1": 618, "symmetry": "Ag", "area_percent_of_strongest": 4, "kinetic_energy_and_motion": "O 97%; stretches Ti–O"}, {"frequency_cm-1": 628, "symmetry": "Eg", "area_percent_of_strongest": 37, "kinetic_energy_and_motion": "O 97%; stretches Ti–O"}, {"frequency_cm-1": 756, "symmetry": "Eg", "area_percent_of_strongest": 9, "kinetic_energy_and_motion": "O 99%; stretches Ti–O"}, {"frequency_cm-1": 808, "symmetry": "Ag", "area_percent_of_strongest": 15, "kinetic_energy_and_motion": "O 91%; stretches Ti–O"}], "optical_modes_by_where_symmetry_allows_them": {"Raman": "12Ag + 12Eg", "infrared": "12Au + 12Eu"}, "mean_electronic_permittivity": 6.17}, "ground_state": {"method": "r²SCAN", "program": "dft", "energy_above_hull_meV_per_atom": 43, "magnetic_order": "none"}, "notes_on_the_results": {"notes": ["For the three strongest lines, the sites with at least 15% of the kinetic energy are: O3 (35%), Ti2 (33%) and Ca (25%) in the Eg line at 262 cm⁻¹; O4 (37%), Ca (29%) and Ti2 (24%) in the Eg line at 219 cm⁻¹; Ti2 (33%), O3 (28%) and O2 (22%) in the Ag line at 560 cm⁻¹. An element's sites are numbered in the structure's order.", "A separate calculation of its harmonic spectrum, by frozen waves, found no imaginary mode at its own wavevectors."]}, "run_times": {"this_property": ["r²SCAN DFPT Γ-point phonons, permittivity and Born charges with their ground state (25 atoms, 49 k-points, further k-points of its own for the field's response): 45 s on 16 vCPUs (AMD EPYC).", "r²SCAN DFPT Raman tensors and χ⁽²⁾ with their ground state (25 atoms, 3×3×3 k-mesh, further k-points of its own for the field's response): 67 s on 16 vCPUs (AMD EPYC).", "Together these used 30 vCPU-minutes."]}}